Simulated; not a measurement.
{"reaction": "PtCl2(CO)2 + HBr → PtBrCl(CO)2 + HCl", "what": "Protolysis in the gas: the Br of HBr takes the place of Cl on Pt, and that leaves with its H.", "about": "One reaction of two uncharged molecules in the gas. The first is a precursor for atomic layer or chemical vapour deposition, a fragment of one or the product of its earlier exchanges, and the other a co-reactant, etchant, by-product or radical that it may meet. Such reactions run where doses overlap, and are only analogues of those on a surface. The reaction was listed by rule, so the same pair may react faster in another way, and its molecules may never have been made. Each is taken as a monomer, though some, such as BH3 and many of Al's, dimerise. Formulas show which atoms are joined, and no multiple bonds.", "method": {"program": "PySCF 2.15.1, in Gaussian basis sets with density fitting. Elements beyond Kr have scalar-relativistic core potentials, and lighter ones no relativity.", "search": "The learned potential OrbMol-v2 searched each molecule's shapes, conformers and spins. It sought the path from random guesses with the bonds half made, and by drawing the free molecules together, and followed each saddle down on both sides. Isomers of one complex are taken to interconvert freely.", "structures": "The lowest few forms of each molecule and the lowest path's saddles were relaxed in ωB97X-D3(BJ), in def2-TZVP with def2-SVP on C and H. So were that path's intermediates, and the reactants' complex and the deepest one where the potential binds them by over 34 kJ/mol, in one whole spin. That functional also gave the harmonic vibrations (by finite differences), the dipoles, the Mayer bond orders and the Hirshfeld charges, whose free atoms are spherical, spin-restricted Hartree–Fock ones.", "energies": "Single points on those structures in def2-TZVPD, with no counterpoise correction. ωB97M-V is the main method, and each molecule has the spin that is lowest in it. Open shells are unrestricted, and so is a singlet saddle, pair's complex or molecule with a partly filled d shell, where ωB97X-D3(BJ) finds that lower. Those states were tested for stability only in that functional, from which the others start. The d⁰ molecules of Cr, Ru and Os were tested too, unless a doubt says otherwise, but are taken as open shells only where all four functionals prefer that by 8 kJ/mol or more, since exact exchange favours it. Other singlet molecules are restricted and untested. r²SCAN has no exact exchange, and usually puts barriers too low. Spin–orbit coupling is left out, but for the levels of free O, OH and halogen atoms, which are from separate first-order PBE0 runs in our DFT code.", "CCSD(T)": "On restricted Hartree–Fock orbitals with a frozen core, in def2-TZVPP, plus MP2's change on going to def2-QZVPP. It isn't extrapolated to a complete basis. Transition metals' outer s and p shells, and the d shells of Ga to Br and In to I, are correlated in these valence bases with no counterpoise correction, which overbinds their saddles and complexes (by up to 26 kJ/mol, or 39%, in a few tests in MP2).", "thermal_terms": "Ideal gases at 1 bar, of rigid rotors with unscaled harmonic vibrations, each in one conformer. The entropy of modes under about 100 cm⁻¹ is damped by Grimme's formula. All the methods share these terms.", "rates": "Transition-state theory from the free reactants over each saddle, with Eckart's tunnelling. That is in series with their meeting, as hard spheres 5 Å across, and with the products' parting, by detailed balance with such a meeting (or for a single product, with its falling apart at kT/h). They're forward rates, in the limit of high pressure, with any complex in a steady state. An error of 10 kJ/mol changes one eightfold at 300 °C. The shared entropies' error can be tenfold too, and isn't in the spread."}, "known_errors": ["Against measurements on small molecules, ωB97M-V missed three of our five marks. Its reaction enthalpies are off by 7 kJ/mol on average (8%) in 27 cases with no transition metal, which passed, and by 20 (24%) in 14 with one, which missed. Its 16 rates of abstraction are off threefold on average, which passed. Its 12 other rates are off twentyfold, and their changes between like cases by 106%, which missed. The worst are its only two of transition metals: Ti(NMe2)4 with NH3 is ten million times too slow, for no known reason, and Fe(CO)4 with H2, which changes spin, 20,000 times too fast. Its 20 activation energies are off by 7 kJ/mol (42%), which missed. In that order CCSD(T), which lacks that Ti case, is off by 6%, 16%, elevenfold, eightfold and 21%. Four more cases have no calculated rate. Nearly all the rates are of silanes and germanes, and none is of Mo, W, Ru, Rh or Ir, nor of an exchange between centres, a silylation, an addition to an oxo or a transfer of O.", "In 47 random cases with a rate, most of them small, a separate search from other random starts gave one over ten times higher in 1 (2%), by 300,000 times, and over ten times lower in 2.", "DFT refines only the potential's lowest saddle for a stage, unless that fails. "], "molecules": {"PtCl2(CO)2": {"spin": "singlet", "reacting_bonds": ["Pt–Cl 2.28 Å, order 0.81"], "charges_e": ["Pt +0.33"], "dipole_D": 5.68, "symmetry_number": 2}, "HBr": {"spin": "singlet", "reacting_bonds": ["H–Br 1.42 Å, order 0.99"], "dipole_D": 0.95, "symmetry_number": 1}, "PtBrCl(CO)2": {"spin": "singlet", "reacting_bonds": ["Pt–Br 2.41 Å, order 0.79"], "charges_e": ["Pt +0.31"], "dipole_D": 5.43, "symmetry_number": 1}, "HCl": {"spin": "singlet", "reacting_bonds": ["H–Cl 1.28 Å, order 0.99"], "dipole_D": 1.26, "symmetry_number": 1}}, "reaction_enthalpy_at_298_K_kJ_mol": {"ωB97M-V": -20.7, "PW6B95-D3(BJ)": -21.6, "PBE0-D3(BJ)": -21.7, "r²SCAN-D4": -18.6, "CCSD(T)": -23.1, "range": "4.5 kJ/mol, 21% of their mean size", "signs": "agree"}, "of_which_zero_point_kJ_mol": 0.5, "reaction_entropy_at_298_K_J_mol_K": 3.7, "ωB97M-V_reaction_free_energy_at_1_bar_kJ_mol": {"100 °C": -22.0, "200 °C": -22.2, "300 °C": -22.3, "400 °C": -22.5}, "paths": [{"whole_spin": "singlet", "tries": 192, "path": "The lowest found. A lower one may exist.", "stages": [{"saddle_between": "the reactants' complex and the products' complex, by descents in DFT", "imaginary_mode_cm-1": "646i", "enthalpy_over_the_free_reactants_at_298_K_kJ_mol": {"ωB97M-V": 60.3, "PW6B95-D3(BJ)": 55.7, "PBE0-D3(BJ)": 44.3, "r²SCAN-D4": 39.0, "CCSD(T)": 59.6, "range": "21.3 kJ/mol, 41% of their mean size", "signs": "agree"}, "of_which_zero_point_kJ_mol": -3.6, "entropy_at_298_K_J_mol_K": -139.9, "parting": ["Pt–Cl 2.53 Å, order 0.46", "H–Br 1.73 Å, order 0.43"], "forming": ["Pt–Br 2.76 Å, order 0.38", "H–Cl 1.52 Å, order 0.49"], "charge_on_the_first_reactants_atoms_e": 0.16, "structure_Å": "Pt 0.00 0.00 0.00; C -1.42 -1.02 -0.79; O -2.27 -1.61 -1.23; C 1.11 0.05 -1.50; O 1.80 0.09 -2.40; Cl 1.65 1.22 1.00; Cl -0.67 -0.98 2.23; Br -2.02 1.57 1.02; H -1.53 0.26 2.04"}]}], "rates": {"°C": [100, 200, 300, 400], "log10_rate_constant_cm3_per_molecule_and_s": {"ωB97M-V": [-22.1, -20.2, -18.9, -18.0], "PW6B95-D3(BJ)": [-21.4, -19.7, -18.5, -17.7], "PBE0-D3(BJ)": [-19.8, -18.4, -17.5, -16.8], "r²SCAN-D4": [-19.1, -17.9, -17.0, -16.4], "CCSD(T)": [-22.0, -20.1, -18.9, -18.0], "range": [3.0, 2.3, 1.9, 1.6]}, "ωB97M-V_log10_chance_per_collision": [-12.5, -10.7, -9.5, -8.6], "ωB97M-V_limited_at_300_°C_by": "a saddle", "ωB97M-V_tunnelling_factor_at_the_highest_saddle": [1.3, 1.2, 1.1, 1.1]}, "run_times": ["search over shapes, conformers and spins, with the learned potential OrbMol-v2, 4 runs (2 to 7 atoms): 10 to 36 s each on 4 vCPUs (AMD EPYC, Intel Xeon).", "ωB97X-D3(BJ) relaxations and vibrations, and single points in four functionals, in PySCF, 2 runs (7 atoms): 2,299 to 2,332 s each on 16 vCPUs (AMD EPYC, Intel Xeon).", "ωB97X-D3(BJ) relaxations and vibrations, and single points in four functionals, in PySCF, 2 runs (2 atoms): 8 to 10 s each on 4 vCPUs (AMD EPYC).", "search for a reaction's path, with the learned potential OrbMol-v2, 2 runs (9 atoms): 149 to 153 s each on 16 vCPUs (Intel Xeon).", "ωB97X-D3(BJ) saddle search and vibrations, and single points in four functionals, in PySCF (9 atoms): 2,937 s on 8 vCPUs (AMD EPYC).", "CCSD(T) in a triple-zeta basis, and MP2 in that and a quadruple-zeta one, in PySCF, 3 runs (7 to 9 atoms): 822 to 2,599 s each on 16 vCPUs (AMD EPYC, Intel Xeon).", "CCSD(T) in a triple-zeta basis, and MP2 in that and a quadruple-zeta one, in PySCF, 2 runs (2 atoms): 4 to 6 s each on 4 vCPUs (AMD EPYC)."]}